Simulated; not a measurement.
{"property": "segregation of a dopant, solute or vacancy to a planar fault", "host": "SiC", "host_structure": "6H", "fault": "single Shockley stacking fault (4,2) on (0 0 0 1)", "guest": "Ti on a site of Si, neutral", "series": ["Guests on sites of Si at the single Shockley stacking fault (4,2) on (0 0 0 1) in 6H-SiC"], "definition": "A segregation energy is that of the cell with the guest at a site, less that with it at the reference, 13.5 Å from the fault's middle. A negative one means that the fault binds the guest. The fault's numbers are Zhdanov's, counted towards the Si face. The record is for this charge alone, which needn't be the stable one. The perfect crystal has three unlike sites, of which two were tried far from the fault, and the reference is the lower, which is cubic. Far from the fault the hexagonal one lies 0.097 eV higher in r²SCAN, and that much of such a site's energy isn't the fault's doing.", "method": "r²SCAN, with plane waves and PAW, in a fixed periodic cell of 288 sites, in which the faults lie 30 Å apart and the guest 10.7 Å from its images. The learned potential PET-MAD, which knows no charge, relaxed 24 starts, with the guest or its neighbours pushed off each site. r²SCAN relaxed every atom, from each ideal site, shaken and without symmetry. The plane waves faded out smoothly about a cutoff of 390 eV, with Gaussian smearing of 0.01 eV, and energies are taken to zero width. The k-mesh was 2×2×1, shifted off Γ. The DFT code's search for lower electronic states ran on each final structure, and included magnetic ones. HSE06 and PBEsol repeated the main sites as single points on r²SCAN's structures, at 390 and 390 eV. The structures were scaled by 1.000 for PBEsol, which brings the pure host to that functional's own volume. There is no spin–orbit coupling, and no vibration or temperature. Neighbours are listed out to 2.30 Å, or to 1.22 times the nearest one's distance if that is more.", "known_errors": "No segregation energy has been checked against a measurement. Wider or longer cells moved ten guests' energies by 0.003 eV (3%) on average, and at most by 0.019. A search with about three times the starts, and harder shakes, changed one of 32 cases drawn at random by over 0.01 eV: an interstitial H, by 0.08. None of those guests had a lone pair.", "segregation_energy_on_the_site_nearest_the_fault's_middle_eV": {"r2SCAN": 0.081, "HSE06": 0.077, "PBEsol": 0.054}, "agreement": "The methods agree on the sign. They span 0.027, or 38% of their mean size.", "lowest_site_near_the_fault": {"height_ang": 4.09, "segregation_energy_eV": {"r2SCAN": -0.006, "HSE06": -0.006, "PBEsol": -0.006}}, "sites": [{"height_ang": -0.95, "segregation_energy_eV": {"r2SCAN": 0.081, "HSE06": 0.077, "PBEsol": 0.054}, "r2SCAN": {"without_the_guest": {"stacking": "cubic", "neighbours_ang": "4 C at 1.886", "bader_charge_e": 2.89}, "neighbours_ang": "3 C at 1.998, 1 C at 2.004", "move_off_the_site_ang": 0.0, "bader_charge_e": 1.82, "gap_on_a_mesh_that_misses_the_band_edges_eV": 2.44}}, {"height_ang": 1.57, "segregation_energy_eV": {"r2SCAN": 0.093, "HSE06": 0.081, "PBEsol": 0.073}, "r2SCAN": {"without_the_guest": {"stacking": "hexagonal", "neighbours_ang": "3 C at 1.886, 1 C at 1.894", "bader_charge_e": 2.89}, "neighbours_ang": "4 C at 1.999", "move_off_the_site_ang": 0.0, "bader_charge_e": 1.82, "gap_on_a_mesh_that_misses_the_band_edges_eV": 2.44}}, {"height_ang": -3.47, "segregation_energy_eV": {"r2SCAN": 0.095}, "r2SCAN": {"without_the_guest": {"stacking": "cubic", "neighbours_ang": "4 C at 1.886", "bader_charge_e": 2.89}, "neighbours_ang": "3 C at 1.998, 1 C at 2.005", "move_off_the_site_ang": 0.0, "bader_charge_e": 1.82, "gap_on_a_mesh_that_misses_the_band_edges_eV": 2.44}}, {"height_ang": 4.09, "segregation_energy_eV": {"r2SCAN": -0.006, "HSE06": -0.006, "PBEsol": -0.006}, "r2SCAN": {"without_the_guest": {"stacking": "cubic", "neighbours_ang": "4 C at 1.885", "bader_charge_e": 2.9}, "neighbours_ang": "3 C at 2.001, 1 C at 2.021", "move_off_the_site_ang": 0.05, "bader_charge_e": 1.84, "gap_on_a_mesh_that_misses_the_band_edges_eV": 2.53}}, {"height_ang": -13.54, "role": "the reference", "stands_at_eV": 0.0, "r2SCAN": {"without_the_guest": {"stacking": "cubic", "neighbours_ang": "4 C at 1.885", "bader_charge_e": 2.9}, "neighbours_ang": "3 C at 2.000, 1 C at 2.022", "move_off_the_site_ang": 0.05, "bader_charge_e": 1.83, "gap_on_a_mesh_that_misses_the_band_edges_eV": 2.56}}, {"height_ang": 14.16, "segregation_energy_eV": {"r2SCAN": 0.097}, "r2SCAN": {"without_the_guest": {"stacking": "hexagonal", "neighbours_ang": "3 C at 1.886, 1 C at 1.894", "bader_charge_e": 2.88}, "neighbours_ang": "4 C at 1.999", "move_off_the_site_ang": 0.0, "bader_charge_e": 1.82, "gap_on_a_mesh_that_misses_the_band_edges_eV": 2.54}}], "relaxation_volume_at_the_reference_from_the_cell's_pressure_r2SCAN_ang3": 5.3, "clean_fault_r2SCAN": {"energy_mJ_per_m2": 2.3, "expansion_along_the_normal_ang": 0.0, "volume_for_each_site_ang3": 10.33}, "perfect_crystal_r2SCAN": {"space_group": "P6_3mc (186)", "unstrained_cell_to_which_the_indices_refer": {"a_ang": 3.079, "b_ang": 3.079, "c_ang": 15.107, "alpha": 90.0, "beta": 90.0, "gamma": 120.0}, "bulk_modulus_at_fixed_shape_and_sites_GPa": 227, "unstrained_gap_eV": 2.4}, "structures_r2SCAN": {"about": "The atoms are those nearest the guest, in Å from it, with z along the fault's normal.", "cell_ang": [[9.236, -5.332, 0.0], [0.0, 10.664, 0.0], [-1.539, -0.889, 30.214]], "at_a_height_of_-0.95_ang": ["Ti 0.000 0.000 0.000", "C -1.630 -0.941 -0.669", "C 1.630 -0.941 -0.669", "C 0.000 1.883 -0.669", "C 0.000 0.000 2.004", "Si 1.548 2.684 -0.003", "Si 3.098 -0.002 -0.003", "Si -1.551 -2.683 -0.003", "Si -3.098 -0.002 -0.003", "Si -1.548 2.684 -0.003", "Si 1.551 -2.683 -0.003", "Si 1.549 0.895 2.539", "Si -1.551 -0.896 -2.538", "Si 1.551 -0.895 -2.538", "Si 0.000 -1.789 2.539", "Si 0.000 1.791 -2.538", "Si -1.549 0.895 2.539"], "at_the_reference": ["Ti 0.000 0.000 0.000", "C -1.649 0.952 -0.614", "C 0.000 -1.904 -0.614", "C 1.649 0.952 -0.614", "C 0.000 0.000 2.022", "Si -1.562 0.902 -2.478", "Si 0.000 -1.804 -2.478", "Si 1.562 0.902 -2.478", "C 0.000 0.000 -3.073", "Si 1.553 2.686 0.054", "Si 3.103 0.002 0.054", "Si -3.103 0.002 0.054", "Si -1.550 -2.688 0.054", "Si 1.550 -2.688 0.054", "Si -1.554 2.686 0.054", "Si -1.545 -0.892 2.580", "Si 0.000 1.784 2.580", "Si 1.545 -0.892 2.580"]}, "run_times": ["r²SCAN relaxation of the perfect crystal, in the DFT code (12 atoms): 18 s on 8 vCPUs (AMD EPYC).", "r²SCAN relaxation of a fault, with single points of it and of the perfect crystal, in the DFT code (24 atoms): 81 s on 16 vCPUs (Intel Xeon 6975P-C).", "a search of a guest's sites and forms on the learned potential PET-MAD (288 atoms): 120 s on 16 vCPUs (Intel Xeon).", "r²SCAN runs of the wide cell without a guest, in the DFT code, 2 runs (288 atoms): 24 to 174 s each on 16 vCPUs (AMD EPYC 9755).", "r²SCAN relaxation and single point of a guest at one site, in the DFT code, 6 runs (288 atoms): 256 to 487 s each on 16 vCPUs (AMD EPYC, Intel Xeon).", "HSE06 single points on r²SCAN's structures, in the DFT code (288 atoms): 2,181 s on 32 vCPUs (AMD EPYC 9755).", "PBEsol search for the perfect crystal's volume, in the DFT code (12 atoms): 4 s on 8 vCPUs (AMD EPYC).", "PBEsol single points on r²SCAN's structures, in the DFT code, 4 runs (288 atoms): 95 to 301 s each on 16 vCPUs (AMD EPYC, Intel Xeon)."]}